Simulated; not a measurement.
{"material": "amorphous Al₆₅Si₃₅ oxynitride with 34% N", "family": "silicate, aluminate and oxynitride glasses", "design": {"Al": 65, "Mg": 0, "Sr": 0, "La": 0, "Y": 0, "Sc": 0, "Ta": 0, "Ti": 0, "nitrogen": 34}, "nominal_atomic_percent": {"Al": 26.73, "Si": 14.39, "O": 38.86, "N": 20.02}, "method": "One small cell of this glass, which a learned potential quenched from the melt. r²SCAN in the DFT code relaxed the atoms without spin, in a cell whose volume the potential had set, and HSE06 was run on the result. A gap lies between a cell's highest filled and lowest empty levels at Γ, so tail and defect states count. The formation energy is from the elements' crystals and O₂ and N₂ molecules, with no correction. The quench is many orders of magnitude faster than any real melt's, and the glass has no hydrogen or pores, so a deposited film may be denser or lighter. This composition may crystallise, unmix or lose nitrogen when it is really melted.", "check_against_measurements": "None of these values has been checked against measurements.", "atoms_in_the_cell": {"Al": 22, "N": 16, "O": 31, "Si": 11}, "shows_crystalline_order": false, "formation_energy_ev_per_atom": -2.381, "r2scan_gap_ev": 3.562, "hse06_gap_ev": 4.448, "relaxation": {"converged": true, "steps": 4, "energy_change_ev": -0.06, "largest_force_left_ev_per_angstrom": 0.046}, "structure_from_the_learned_potential": {"cubic_cell_side_angstrom": 9.766, "positions_angstrom": {"Al": [[7.689, 1.324, 6.537], [1.404, 1.924, 6.777], [3.816, 5.853, 8.391], [5.87, 3.589, 8.489], [2.122, 8.416, 2.149], [0.757, 5.135, 5.798], [4.223, 0.348, 6.913], [1.435, 5.647, 0.951], [8.374, 3.728, 7.569], [3.012, 7.129, 5.674], [0.463, 8.699, 5.974], [7.471, 5.856, 5.364], [1.834, 0.557, 3.929], [3.408, 3.743, 6.62], [6.625, 9.033, 2.231], [0.489, 3.447, 2.993], [4.573, 8.634, 0.112], [1.499, 7.759, 9.144], [9.518, 1.681, 9.092], [7.657, 5.241, 2.842], [2.812, 0.91, 9.615], [0.478, 6.712, 3.732]], "N": [[7.729, 5.523, 1.083], [4.032, 6.622, 4.176], [1.851, 2.245, 3.298], [7.824, 7.494, 8.665], [2.574, 8.843, 0.428], [3.667, 2.078, 1.081], [8.345, 9.085, 6.172], [5.031, 7.134, 8.816], [0.662, 9.097, 3.073], [8.961, 3.438, 9.326], [8.171, 8.279, 1.552], [8.36, 3.415, 2.547], [6.093, 8.698, 4.011], [1.098, 7.049, 5.433], [6.299, 3.082, 0.437], [6.517, 7.082, 6.286]], "O": [[7.932, 0.661, 2.695], [1.495, 1.503, 8.568], [8.769, 4.961, 6.289], [4.401, 4.048, 5.265], [8.455, 6.407, 3.927], [0.679, 4.85, 4.033], [2.413, 6.169, 9.374], [3.257, 9.098, 3.402], [5.988, 0.211, 6.431], [4.208, 4.083, 8.227], [3.435, 8.695, 6.275], [0.469, 8.511, 7.863], [3.317, 1.883, 6.626], [9.327, 2.198, 7.009], [3.94, 4.256, 2.722], [5.72, 0.298, 1.023], [1.217, 0.503, 5.605], [1.562, 4.013, 1.537], [5.886, 2.149, 2.852], [0.032, 0.789, 0.858], [1.63, 6.706, 2.347], [1.606, 3.729, 6.472], [6.861, 2.722, 7.328], [8.231, 0.508, 8.488], [6.328, 5.111, 4.009], [6.762, 5.098, 8.077], [7.691, 2.034, 4.891], [4.216, 0.28, 8.679], [5.025, 7.905, 1.856], [3.097, 5.801, 6.8], [0.199, 6.756, 0.206]], "Si": [[6.44, 6.732, 7.981], [8.546, 8.807, 7.901], [7.443, 2.112, 3.343], [6.671, 8.662, 5.621], [9.204, 9.574, 1.99], [8.324, 6.994, 0.475], [4.611, 8.041, 3.474], [5.377, 1.917, 1.282], [4.611, 5.018, 4.031], [7.848, 3.804, 0.75], [2.889, 3.074, 2.218]]}}, "structure_relaxed_by_dft": {"cubic_cell_side_angstrom": 9.766, "positions_angstrom": {"Al": [[7.691, 1.323, 6.549], [1.407, 1.92, 6.781], [3.814, 5.845, 8.382], [5.874, 3.6, 8.489], [2.097, 8.415, 2.143], [0.762, 5.128, 5.785], [4.228, 0.341, 6.921], [1.426, 5.643, 0.926], [8.388, 3.724, 7.563], [3.026, 7.126, 5.679], [0.45, 8.692, 5.954], [7.469, 5.865, 5.363], [1.83, 0.552, 3.935], [3.411, 3.736, 6.614], [6.611, 9.048, 2.243], [0.488, 3.448, 2.983], [4.572, 8.624, 0.12], [1.497, 7.781, 9.139], [9.523, 1.68, 9.096], [7.657, 5.235, 2.846], [2.813, 0.911, 9.617], [0.48, 6.716, 3.73]], "N": [[7.755, 5.529, 1.089], [4.031, 6.611, 4.185], [1.853, 2.253, 3.31], [7.81, 7.506, 8.672], [2.573, 8.85, 0.433], [3.667, 2.075, 1.087], [8.341, 9.09, 6.162], [5.026, 7.128, 8.814], [0.649, 9.095, 3.085], [8.975, 3.447, 9.311], [8.162, 8.295, 1.552], [8.35, 3.409, 2.534], [6.082, 8.705, 4.021], [1.107, 7.041, 5.43], [6.312, 3.086, 0.43], [6.493, 7.076, 6.289]], "O": [[7.925, 0.664, 2.709], [1.494, 1.49, 8.564], [8.772, 4.959, 6.279], [4.414, 4.04, 5.269], [8.455, 6.406, 3.92], [0.686, 4.851, 4.023], [2.392, 6.182, 9.345], [3.246, 9.079, 3.394], [6.002, 0.193, 6.465], [4.208, 4.075, 8.226], [3.453, 8.683, 6.29], [0.468, 8.511, 7.849], [3.315, 1.874, 6.622], [9.334, 2.197, 7.009], [3.939, 4.255, 2.726], [5.721, 0.309, 1.018], [1.223, 0.492, 5.608], [1.563, 4.015, 1.546], [5.88, 2.142, 2.858], [0.027, 0.821, 0.882], [1.612, 6.7, 2.334], [1.61, 3.722, 6.462], [6.866, 2.725, 7.337], [8.244, 0.508, 8.483], [6.33, 5.109, 4.007], [6.777, 5.097, 8.073], [7.691, 2.036, 4.895], [4.218, 0.284, 8.684], [5.043, 7.906, 1.863], [3.099, 5.785, 6.79], [0.196, 6.789, 0.207]], "Si": [[6.44, 6.728, 7.982], [8.54, 8.809, 7.895], [7.431, 2.111, 3.35], [6.665, 8.659, 5.629], [9.195, 9.592, 1.995], [8.322, 7.013, 0.481], [4.613, 8.027, 3.471], [5.384, 1.932, 1.279], [4.611, 5.007, 4.038], [7.861, 3.803, 0.74], [2.892, 3.075, 2.22]]}}, "run_times": ["a learned potential's quench at 7 K/ps in LAMMPS, 4 melts to a run, 4 runs (399 to 401 atoms): 4,888 to 5,577 s each on 4 vCPUs (AMD EPYC).", "a learned potential's quench of 6 small cells in LAMMPS (80 atoms): 223 s on 4 vCPUs (AMD EPYC).", "r²SCAN relaxation, 6 runs (78 to 80 atoms): 19 to 36 s each on 16 vCPUs (Intel Xeon).", "r²SCAN single point, 6 runs (78 to 80 atoms): 6 to 12 s each on 16 vCPUs (Intel Xeon).", "HSE06 single point, 6 runs (78 to 80 atoms): 18 to 28 s each on 16 vCPUs (Intel Xeon)."]}